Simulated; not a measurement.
{"material": "R-3m GeSb₂Te₄(0001) on P6₃/mmc Al₅C₃N(0001)", "family": "junctions of semiconductors and insulators", "design": {"substrate": "Al5C3N", "film": "GeSb2Te4", "fit": 1}, "method": "One abrupt interface between two stoichiometric slabs in vacuum, at 0 K, with the film strained to the substrate. Indices are on the axes of each space group's standard setting. Each crystal was relaxed beforehand in r²SCAN+rVV10 in VASP. The learned potential PET-MAD ranked its faces and endings, and with D3 chose the arrangement, and but for magnetic metals and some other magnets set the film's thinning and inner displacements and each slab's far face, which DFT holds as they are. r²SCAN+rVV10 in our DFT code (PAW, 480 eV, dipole correction) relaxed up to 6 Å on each side of the interface, and the same atoms of each slab alone, for up to three pairs of endings. The values are those of the pair with the highest work of separation less the cost of its two cuts, which is the potential's less what the bare slabs gain in DFT. Band edges are those of the unstrained bulk crystals in HSE06, plus any spin–orbit shift, lined up by the atoms' potentials in each slab's middle, and followed to the interface along any field there. The spin–orbit shifts of GeSb₂Te₄ are HSE06's own, on that build. They're how far the whole zone's edges move, against the mean potential, when the coupling is turned on.", "check_against_measurements": {"summary": "The valence offsets were compared with published measurements on 103 pairs, whatever face was measured, and the conduction offsets on 40, many of them derived from measured gaps. They were 0.91 and 0.93 eV off (root mean square). Half of the valence offsets were within 0.38 eV, but 19 missed by over 1 eV, and the worst by 3.9 eV. Sorted afterwards, those with a face that is said to be made neutral by a partly filled plane, or with a warning of a field, did no better than predicting no change, and those with a gap of over 6 eV were about 1.2 eV off. The work and the dipole are unchecked. About a fifth of the library was added after this comparison: most of its magnets, ordered alloys and semimetals, every crystal of over 24 atoms, and those with Pr, Nd or a noble gas.", "properties": {"valence offset": {"bar": "missed, with a mean error in a change of 0.92 eV, against a bar of 0.35 and 1.76 for predicting no change", "least_change_taken_as_resolved": "0.95 eV"}, "conduction offset": {"bar": "missed, with a mean error in a change of 0.70 eV, against a bar of 0.35 and 1.42 for predicting no change", "least_change_taken_as_resolved": "0.95 eV"}}}, "known_limit": "Our DFT code often warns that a k-mesh, which is shifted off Γ, lacks the crystal's symmetry. For 107 bulk crystals with that warning, the HSE06 gaps were within 0.1 eV of VASP's. Its effect on the slabs is untested.", "warnings": ["GeSb₂Te₄ is a small ordered cell, which stands for a crystal whose mixed atoms are usually disordered. Its gap and band edges may differ from a random one's by a few tenths of an eV.", "Nothing tests how far the two crystals would react in time, or whether this interface could be grown. Other faces, endings or oxygen contents can give very different values."], "caution": "Some of these results are doubtful; see the notes after them.", "substrate": {"formula": "Al5C3N", "space_group": "P6_3/mmc", "lattice_lengths_A": [3.322, 3.322, 20.757], "face": "(0001)", "cells_in_the_ending": 1, "outer_planes_before_relaxing": "AlC, Al at 2.2 Å", "on_the_relaxed_bare_face": "each element's outermost atom lies at a depth of 0.0 Å for Al, 0.2 Å for C and 8.4 Å for N", "hse06_gap_eV": 2.3, "r2scan_rvv10_gap_without_spin_orbit_coupling_eV": 1.8, "spin_orbit_coupling_included": false, "bare_ionisation_energy_eV": 4.83, "bare_electron_affinity_eV": 2.53}, "film": {"formula": "GeSb2Te4", "space_group": "R-3m", "lattice_lengths_A": [4.26, 4.26, 41.25], "face": "(0001)", "cells_in_the_ending": 1, "outer_planes_before_relaxing": "Te, Sb at 1.7 Å", "on_the_relaxed_bare_face": "each element's outermost atom lies at a depth of 0.0 Å for Te, 1.6 Å for Sb and 5.2 Å for Ge", "note": "The lattice lengths are the unstrained crystal's, and the bare levels the strained film's.", "hse06_gap_eV": 0.12, "r2scan_rvv10_gap_without_spin_orbit_coupling_eV": 0.31, "spin_orbit_coupling_included": true, "bare_ionisation_energy_eV": 4.73, "bare_electron_affinity_eV": 4.61}, "fit": "4 cells of GeSb₂Te₄(0001) on 7 of Al₅C₃N(0001), with [11-20] along [5-4-10], in 66.9 Å² and 182 atoms; the film is strained by +3.2% and +3.2% in the plane and −3.8% along its normal", "values": {"valence_offset_eV": 0.56, "conduction_offset_eV": -1.61, "work_of_separation_J_per_m2": 0.37, "shortest_distance_across_A": 3.15, "interface_dipole_eV": 0.46, "alignment": "straddling (type I), with the lower conduction edge in GeSb₂Te₄ and the higher valence edge in GeSb₂Te₄"}, "standard_errors": {}, "definitions": {"valence_offset_eV": "The film's valence edge less the substrate's.", "conduction_offset_eV": "The film's conduction edge less the substrate's.", "work_of_separation_J_per_m2": "The energy to part the interface into two relaxed slabs, with the film still strained.", "shortest_distance_across_A": "The shortest distance between an atom of the substrate and one of the film.", "interface_dipole_eV": "How far joining raises the film's levels against the substrate's, from where a common vacuum level puts them."}, "search": ["the learned potential PET-MAD, with D3's dispersion, relaxed 32 placings of 2 pairs of endings, and has a work of separation of 0.39 J/m² for this one", "Al₅C₃N ends, before relaxing and in one cell of its face, in AlC, Al at 2.2 Å", "GeSb₂Te₄ ends, before relaxing and in one cell of its face, in Te, Sb at 1.7 Å"], "other_endings": ["in the same DFT with Al₅C₃N ending in AlN, AlC at 2.1 Å, which ranks 0.07 J/m² behind: valence offset +0.70 eV, conduction offset −1.48 eV, dipole +0.16 eV and work of separation 0.30 J/m², with a bare ionisation energy of 5.27 eV for Al₅C₃N and Te–N nearest across (its joined cell's furthest atom, of Al, moved 0.09 Å)"], "bonding": "shortest distance across 3.15 Å (Te–Al, the film's atom first); contacts within 1.17 times their covalent radii and 0.7 Å of both atoms' shortest: none", "structure": {"cell_A": [[-1.661, 8.631, 0.0], [-6.645, -5.754, 0.0], [0.0, 0.0, 60.48]], "symbols": "Al N Al C Al C Al C Al Al N Al C Al C Al C Al Al N Al C Al C Al C Al Al N Al C Al C Al C Al Al N Al C Al C Al C Al Al N Al C Al C Al C Al Al N Al C Al C Al C Al Al N Al C Al C Al C Al Al N Al C Al C Al C Al Al N Al C Al C Al C Al Al N Al C Al C Al C Al Al N Al C Al C Al C Al Al N Al C Al C Al C Al Al N Al C Al C Al C Al Te Sb Te Ge Te Sb Te Te Sb Te Ge Te Sb Te Te Sb Te Ge Te Sb Te Te Sb Te Ge Te Sb Te Te Sb Te Ge Te Sb Te Te Sb Te Ge Te Sb Te Te Sb Te Ge Te Sb Te Te Sb Te Ge Te Sb Te", "substrate_atoms": 126, "positions_from_the_learned_potential_A": [[-3.32, -1.92, 7.62], [-4.98, -2.88, 7.48], [-4.98, -2.88, 9.51], [-3.32, -1.92, 9.83], [-3.32, -1.92, 11.74], [-4.98, -2.88, 12.73], [-4.98, -0.96, 13.72], [-4.98, -0.96, 15.64], [-4.98, -2.88, 15.93], [-4.98, -0.96, 17.92], [-4.98, -2.88, 17.92], [-4.98, -2.88, 19.91], [-4.98, -0.96, 20.2], [-4.99, -0.95, 22.12], [-4.99, -2.88, 23.1], [-3.33, -1.93, 24.1], [-3.32, -1.92, 26.03], [-4.98, -2.87, 26.4], [-4.98, 0.96, 7.62], [-6.64, -0.0, 7.48], [-6.64, -0.0, 9.51], [-4.98, 0.96, 9.83], [-4.98, 0.96, 11.74], [-6.64, 0.0, 12.73], [-6.64, 1.92, 13.72], [-6.64, 1.92, 15.64], [-6.64, 0.0, 15.93], [-6.64, 1.92, 17.92], [-6.64, 0.0, 17.92], [-6.64, 0.0, 19.91], [-6.64, 1.92, 20.2], [-6.65, 1.93, 22.12], [-6.65, 0.0, 23.1], [-4.99, 0.97, 24.1], [-4.99, 0.95, 26.03], [-6.65, -0.0, 26.29], [-1.66, 0.96, 7.62], [-3.32, -0.0, 7.48], [-3.32, -0.0, 9.51], [-1.66, 0.96, 9.83], [-1.66, 0.96, 11.74], [-3.32, 0.0, 12.73], [-3.32, 1.92, 13.72], [-3.32, 1.92, 15.64], [-3.32, 0.0, 15.93], [-3.32, 1.92, 17.92], [-3.32, 0.0, 17.92], [-3.32, 0.0, 19.91], [-3.32, 1.92, 20.2], [-3.32, 1.92, 22.12], [-3.32, 0.0, 23.09], [-1.65, 0.96, 24.1], [-1.67, 0.96, 26.03], [-3.33, -0.0, 26.26], [-3.32, 3.83, 7.62], [-4.98, 2.87, 7.48], [-4.98, 2.87, 9.51], [-3.32, 3.83, 9.83], [-3.32, 3.84, 11.74], [-4.98, 2.88, 12.73], [-4.98, 4.8, 13.72], [-4.98, 4.8, 15.64], [-4.98, 2.88, 15.93], [-4.98, 4.8, 17.92], [-4.98, 2.88, 17.92], [-4.98, 2.88, 19.91], [-4.98, 4.8, 20.2], [-4.99, 4.79, 22.12], [-4.99, 2.88, 23.1], [-3.34, 3.83, 24.11], [-3.33, 3.83, 26.05], [-4.99, 2.87, 26.4], [-6.64, 3.83, 7.62], [-8.3, 2.87, 7.48], [-8.3, 2.87, 9.51], [-6.64, 3.83, 9.83], [-6.64, 3.84, 11.74], [0.0, 0.0, 12.73], [-6.64, -3.84, 13.72], [-6.64, -3.84, 15.64], [0.0, 0.0, 15.93], [-6.64, -3.84, 17.92], [0.0, 0.0, 17.92], [0.0, 0.0, 19.91], [-6.64, -3.84, 20.2], [-6.64, -3.84, 22.12], [-8.3, 2.88, 23.1], [-6.65, 3.84, 24.15], [-6.65, 3.84, 26.09], [-0.01, 0.01, 26.4], [-6.64, -1.92, 7.62], [-1.66, 2.87, 7.48], [-1.66, 2.87, 9.51], [-6.64, -1.92, 9.83], [-6.64, -1.92, 11.74], [-1.66, 2.88, 12.73], [-1.66, 4.8, 13.72], [-1.66, 4.8, 15.64], [-1.66, 2.88, 15.93], [-1.66, 4.8, 17.92], [-1.66, 2.88, 17.92], [-1.66, 2.88, 19.91], [-1.66, 4.8, 20.2], [-1.66, 4.79, 22.12], [-1.66, 2.88, 23.1], [-6.63, -1.92, 24.11], [-6.64, -1.92, 26.05], [-1.67, 2.88, 26.29], [-1.66, 6.71, 7.62], [-3.32, 5.75, 7.48], [-3.32, 5.75, 9.51], [-1.66, 6.71, 9.83], [-1.66, 6.71, 11.74], [-3.32, 5.75, 12.73], [-1.66, -0.96, 13.72], [-1.66, -0.96, 15.64], [-3.32, 5.75, 15.93], [-1.66, -0.96, 17.92], [-3.32, 5.75, 17.92], [-3.32, 5.75, 19.91], [-1.66, -0.96, 20.2], [-1.66, -0.96, 22.12], [-3.32, 5.75, 23.1], [-1.66, 6.73, 24.11], [-1.66, 6.72, 26.05], [-3.32, 5.75, 26.29], [-3.32, 6.72, 53.0], [-1.66, 4.81, 51.36], [-4.15, 4.32, 49.4], [-3.32, 6.73, 47.77], [-1.66, 4.8, 46.12], [-7.48, 1.45, 44.18], [-3.32, 6.72, 42.54], [-1.66, 4.8, 39.78], [-4.15, 4.33, 38.14], [-3.32, 6.72, 36.2], [-1.66, 4.81, 34.55], [-7.55, 1.38, 32.91], [-3.21, 6.74, 30.97], [-1.66, 4.8, 29.3], [-2.49, 2.4, 53.0], [-0.83, 0.49, 51.36], [-3.32, 0.0, 49.4], [-2.49, 2.41, 47.77], [-0.83, 0.48, 46.12], [-6.65, -2.87, 44.18], [-2.49, 2.4, 42.54], [-0.83, 0.48, 39.78], [-3.32, 0.01, 38.14], [-2.49, 2.4, 36.2], [-0.83, 0.49, 34.55], [-6.66, -2.78, 32.9], [-2.57, 2.49, 30.97], [-0.7, 0.41, 29.32], [-6.64, 3.84, 53.0], [-4.98, 1.93, 51.36], [-7.48, 1.44, 49.4], [-6.65, 3.85, 47.77], [-4.99, 1.92, 46.12], [-4.15, 4.33, 44.18], [-6.64, 3.84, 42.54], [-4.98, 1.92, 39.78], [-7.48, 1.45, 38.14], [-6.65, 3.84, 36.2], [-4.99, 1.93, 34.55], [-4.07, 4.29, 32.9], [-6.65, 3.84, 30.95], [-4.99, 2.07, 29.32], [-5.81, -0.48, 53.0], [-4.15, -2.39, 51.36], [-6.65, -2.87, 49.4], [-5.82, -0.47, 47.77], [-4.15, -2.39, 46.12], [-3.32, 0.01, 44.18], [-5.81, -0.48, 42.54], [-4.15, -2.39, 39.78], [-6.65, -2.87, 38.14], [-5.82, -0.48, 36.2], [-4.16, -2.38, 34.55], [-3.33, 0.01, 32.87], [-5.85, -0.58, 30.97], [-4.28, -2.47, 29.32]], "relaxed_positions_A": [[-3.32, -1.92, 7.62], [-4.98, -2.88, 7.48], [-4.98, -2.88, 9.51], [-3.32, -1.92, 9.83], [-3.32, -1.92, 11.74], [-4.98, -2.88, 12.73], [-4.98, -0.96, 13.72], [-4.98, -0.96, 15.64], [-4.98, -2.88, 15.93], [-4.98, -0.96, 17.92], [-4.98, -2.88, 17.92], [-4.98, -2.88, 19.91], [-4.98, -0.96, 20.2], [-4.99, -0.96, 22.12], [-4.98, -2.88, 23.11], [-3.33, -1.92, 24.1], [-3.32, -1.92, 26.03], [-4.97, -2.88, 26.35], [-4.98, 0.96, 7.62], [-6.64, -0.0, 7.48], [-6.64, -0.0, 9.51], [-4.98, 0.96, 9.83], [-4.98, 0.96, 11.74], [-6.64, 0.0, 12.73], [-6.64, 1.92, 13.72], [-6.64, 1.92, 15.64], [-6.64, 0.0, 15.93], [-6.64, 1.92, 17.92], [-6.64, 0.0, 17.92], [-6.64, 0.0, 19.91], [-6.64, 1.92, 20.2], [-6.65, 1.92, 22.12], [-6.65, 0.0, 23.11], [-4.99, 0.97, 24.1], [-4.99, 0.95, 26.03], [-6.64, -0.0, 26.29], [-1.66, 0.96, 7.62], [-3.32, -0.0, 7.48], [-3.32, -0.0, 9.51], [-1.66, 0.96, 9.83], [-1.66, 0.96, 11.74], [-3.32, 0.0, 12.73], [-3.32, 1.92, 13.72], [-3.32, 1.92, 15.64], [-3.32, 0.0, 15.93], [-3.32, 1.92, 17.92], [-3.32, 0.0, 17.92], [-3.32, 0.0, 19.91], [-3.32, 1.92, 20.2], [-3.32, 1.92, 22.12], [-3.32, 0.0, 23.1], [-1.65, 0.96, 24.1], [-1.67, 0.96, 26.03], [-3.32, -0.0, 26.26], [-3.32, 3.83, 7.62], [-4.98, 2.87, 7.48], [-4.98, 2.87, 9.51], [-3.32, 3.83, 9.83], [-3.32, 3.84, 11.74], [-4.98, 2.88, 12.73], [-4.98, 4.8, 13.72], [-4.98, 4.8, 15.64], [-4.98, 2.88, 15.93], [-4.98, 4.8, 17.92], [-4.98, 2.88, 17.92], [-4.98, 2.88, 19.91], [-4.98, 4.8, 20.2], [-4.99, 4.79, 22.12], [-4.99, 2.88, 23.11], [-3.33, 3.83, 24.11], [-3.33, 3.84, 26.05], [-4.98, 2.87, 26.36], [-6.64, 3.83, 7.62], [-8.3, 2.87, 7.48], [-8.3, 2.87, 9.51], [-6.64, 3.83, 9.83], [-6.64, 3.84, 11.74], [0.0, 0.0, 12.73], [-6.64, -3.84, 13.72], [-6.64, -3.84, 15.64], [0.0, 0.0, 15.93], [-6.64, -3.84, 17.92], [0.0, 0.0, 17.92], [0.0, 0.0, 19.91], [-6.64, -3.84, 20.2], [-6.64, -3.84, 22.12], [-8.3, 2.88, 23.11], [-6.64, 3.84, 24.14], [-6.64, 3.84, 26.08], [-0.0, 0.0, 26.35], [-6.64, -1.92, 7.62], [-1.66, 2.87, 7.48], [-1.66, 2.87, 9.51], [-6.64, -1.92, 9.83], [-6.64, -1.92, 11.74], [-1.66, 2.88, 12.73], [-1.66, 4.8, 13.72], [-1.66, 4.8, 15.64], [-1.66, 2.88, 15.93], [-1.66, 4.8, 17.92], [-1.66, 2.88, 17.92], [-1.66, 2.88, 19.91], [-1.66, 4.8, 20.2], [-1.66, 4.8, 22.12], [-1.66, 2.88, 23.11], [-6.64, -1.92, 24.11], [-6.64, -1.92, 26.05], [-1.66, 2.88, 26.29], [-1.66, 6.71, 7.62], [-3.32, 5.75, 7.48], [-3.32, 5.75, 9.51], [-1.66, 6.71, 9.83], [-1.66, 6.71, 11.74], [-3.32, 5.75, 12.73], [-1.66, -0.96, 13.72], [-1.66, -0.96, 15.64], [-3.32, 5.75, 15.93], [-1.66, -0.96, 17.92], [-3.32, 5.75, 17.92], [-3.32, 5.75, 19.91], [-1.66, -0.96, 20.2], [-1.66, -0.96, 22.12], [-3.32, 5.75, 23.11], [-1.66, 6.72, 24.11], [-1.66, 6.72, 26.05], [-3.32, 5.75, 26.29], [-3.32, 6.71, 53.1], [-1.66, 4.8, 51.47], [-4.16, 4.31, 49.51], [-3.33, 6.72, 47.88], [-1.67, 4.79, 46.22], [-7.48, 1.44, 44.28], [-3.32, 6.71, 42.64], [-1.66, 4.79, 39.88], [-4.16, 4.32, 38.24], [-3.33, 6.71, 36.31], [-1.67, 4.8, 34.65], [-7.53, 1.43, 33.0], [-3.24, 6.73, 31.08], [-1.65, 4.8, 29.4], [-2.49, 2.39, 53.1], [-0.83, 0.48, 51.47], [-3.33, -0.01, 49.51], [-2.5, 2.4, 47.88], [-0.83, 0.47, 46.22], [-6.65, -2.88, 44.28], [-2.49, 2.39, 42.64], [-0.83, 0.47, 39.88], [-3.33, -0.0, 38.24], [-2.5, 2.39, 36.31], [-0.84, 0.48, 34.65], [-6.64, -2.81, 33.01], [-2.57, 2.44, 31.07], [-0.74, 0.45, 29.4], [-6.65, 3.83, 53.1], [-4.98, 1.92, 51.47], [-7.48, 1.43, 49.51], [-6.65, 3.84, 47.88], [-4.99, 1.91, 46.22], [-4.16, 4.32, 44.28], [-6.65, 3.83, 42.64], [-4.99, 1.91, 39.88], [-7.48, 1.44, 38.24], [-6.65, 3.83, 36.31], [-4.99, 1.92, 34.65], [-4.1, 4.3, 33.0], [-6.65, 3.83, 31.04], [-4.99, 2.03, 29.39], [-5.82, -0.49, 53.1], [-4.15, -2.4, 51.47], [-6.65, -2.88, 49.51], [-5.82, -0.48, 47.88], [-4.16, -2.4, 46.22], [-3.33, 0.0, 44.28], [-5.81, -0.49, 42.64], [-4.16, -2.4, 39.88], [-6.65, -2.88, 38.24], [-5.82, -0.49, 36.31], [-4.16, -2.39, 34.65], [-3.32, 0.01, 32.99], [-5.85, -0.59, 31.09], [-4.23, -2.43, 29.4]], "largest_force_eV_per_A": 0.042}, "notes_on_the_results": {"warnings": ["Spin–orbit coupling may close or invert GeSb₂Te₄'s gap, so its edges may be out by a few tenths of an eV.", "The joined cell has next to no gap in r²SCAN, so the offsets depend on how the states there are filled.", "The comparison with measurements had no search of the whole zone, and took every spin–orbit shift from r²SCAN, so it doesn't test how the edges of GeSb₂Te₄ are found here."]}, "run_times": ["structure search with the learned potential PET-MAD and D3 (182 atoms): 336 s on 16 vCPUs (Intel Xeon).", "r²SCAN+rVV10 potentials and edges of a bulk crystal in our DFT code, 2 runs (7 to 18 atoms): 10 to 18 s each on 16 vCPUs (AMD EPYC, Intel Xeon).", "HSE06 band edges of a bulk crystal in our DFT code, 2 runs (7 to 18 atoms): 8 to 31 s each on 16 vCPUs (AMD EPYC).", "r²SCAN+rVV10 relaxation of a slab in our DFT code, 5 runs (56 to 182 atoms): 57 to 598 s each on 16 vCPUs (Intel Xeon).", "r²SCAN+rVV10 single point of a slab in our DFT code, 5 runs (56 to 182 atoms): 106 to 740 s each on 16 vCPUs (Intel Xeon).", "HSE06 band edges of Al₅C₃N, at listed points and over the zone, in our DFT code (18 atoms): 11 s on 16 vCPUs (AMD EPYC).", "HSE06 band edges of GeSb₂Te₄, at listed points and over the zone, in our DFT code (7 atoms): 35 s on 16 vCPUs (Intel Xeon).", "HSE06 band edges of GeSb₂Te₄ over the zone, without and with spin–orbit coupling, each started from r²SCAN, in our DFT code (7 atoms): 131 s on 16 vCPUs (Intel Xeon)."]}